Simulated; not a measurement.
{"property": "segregation of a dopant, solute or vacancy to a planar fault", "host": "ZnO", "host_structure": "wurtzite", "fault": "I1 stacking fault on (0 0 0 1)", "guest": "interstitial H, at a charge of +1", "series": ["Interstitials at the I1 stacking fault on (0 0 0 1) in wurtzite ZnO"], "definition": "A segregation energy is that of the cell with the guest at a site, less that with it at the reference, 10.2 Å from the fault's middle. A negative one means that the fault binds the guest. The cell has a uniform background of opposite charge, and no free carriers. The record is for this charge alone, which needn't be the stable one. The fault is polar: in r²SCAN an electron's potential energy steps by −0.082 eV across it, as the height rises towards the cation face. So a positive guest lies 0.082 eV higher anywhere above the fault, until free carriers screen the step. Its energies are shifted to count from the crystal on the other side, with the repeated cell's own field taken out. Every method takes r²SCAN's step, so they agree more than they otherwise would.", "method": "r²SCAN, with plane waves and PAW, in a fixed periodic cell of 216 sites, in which the faults lie 23 Å apart and the guest 11.2 Å from its images. The learned potential PET-MAD, which knows no charge, relaxed 30 starts, in the empty spheres and bonds near the fault and far from it. r²SCAN relaxed every atom from 26 starts, among them the potential's lowest forms, shaken and without symmetry. The plane waves faded out smoothly about a cutoff of 540 eV, with Gaussian smearing of 0.01 eV, and energies are taken to zero width. The k-mesh was 2×2×1, shifted off Γ. The DFT code's search for lower electronic states ran on each final structure, and included magnetic ones. HSE06 and PBEsol repeated the main sites as single points on r²SCAN's structures, at 510 and 510 eV. The structures were scaled by 0.999 for PBEsol, which brings the pure host to that functional's own volume. There is no spin–orbit coupling, and no vibration or temperature. Neighbours are listed out to 2.40 Å, or to 1.22 times the nearest one's distance if that is more.", "known_errors": "No segregation energy has been checked against a measurement. Wider or longer cells moved ten guests' energies by 0.003 eV (3%) on average, and at most by 0.019. A search with about three times the starts, and harder shakes, changed one of 32 cases drawn at random by over 0.01 eV: an interstitial H, by 0.08. None of those guests had a lone pair.", "segregation_energy_on_the_lowest_site_found_in_the_fault's_own_layers_eV": {"r2SCAN": -0.015, "HSE06": -0.021, "PBEsol": -0.011}, "agreement": "The methods agree on the sign. They span 0.01, or 64% of their mean size.", "sites": [{"height_ang": 0.24, "segregation_energy_eV": {"r2SCAN": 0.024}, "r2SCAN": {"neighbours_ang": "1 O at 0.965, 1 Zn at 2.085", "bader_charge_e": 0.53, "gap_on_a_mesh_that_misses_the_band_edges_eV": 1.74}}, {"height_ang": -0.28, "segregation_energy_eV": {"r2SCAN": 0.055}, "r2SCAN": {"neighbours_ang": "1 O at 0.978, 3 Zn at 2.196, 3 O at 2.245", "bader_charge_e": 0.58, "gap_on_a_mesh_that_misses_the_band_edges_eV": 1.74}}, {"height_ang": 0.44, "segregation_energy_eV": {"r2SCAN": 0.154}, "r2SCAN": {"neighbours_ang": "1 O at 0.979, 1 Zn at 2.145, 1 O at 2.146, 2 Zn at 2.209, 2 O at 2.347", "bader_charge_e": 0.58, "gap_on_a_mesh_that_misses_the_band_edges_eV": 1.7}}, {"height_ang": 1.05, "segregation_energy_eV": {"r2SCAN": 0.2}, "r2SCAN": {"neighbours_ang": "1 O at 0.963, 1 Zn at 2.048, 1 Zn at 2.400", "bader_charge_e": 0.51, "gap_on_a_mesh_that_misses_the_band_edges_eV": 1.67}}, {"height_ang": -1.59, "segregation_energy_eV": {"r2SCAN": 0.162}, "r2SCAN": {"neighbours_ang": "1 O at 0.963, 1 Zn at 2.028, 1 Zn at 2.374", "bader_charge_e": 0.51, "gap_on_a_mesh_that_misses_the_band_edges_eV": 1.69}}, {"height_ang": -2.01, "segregation_energy_eV": {"r2SCAN": 0.165}, "r2SCAN": {"neighbours_ang": "1 O at 0.977, 2 Zn at 2.160, 1 Zn at 2.231, 2 O at 2.250", "bader_charge_e": 0.56, "gap_on_a_mesh_that_misses_the_band_edges_eV": 1.69}}, {"height_ang": -2.36, "segregation_energy_eV": {"r2SCAN": -0.015, "HSE06": -0.021, "PBEsol": -0.011}, "r2SCAN": {"neighbours_ang": "1 O at 0.965, 1 Zn at 2.085", "bader_charge_e": 0.52, "gap_on_a_mesh_that_misses_the_band_edges_eV": 1.76}}, {"height_ang": 2.9, "segregation_energy_eV": {"r2SCAN": 0.209}, "r2SCAN": {"neighbours_ang": "1 O at 0.963, 1 Zn at 2.022", "bader_charge_e": 0.51, "gap_on_a_mesh_that_misses_the_band_edges_eV": 1.7}}, {"height_ang": -3.06, "segregation_energy_eV": {"r2SCAN": 0.237}, "r2SCAN": {"neighbours_ang": "1 O at 0.975, 4 Zn at 2.161, 2 O at 2.320, 1 O at 2.323", "bader_charge_e": 0.55, "gap_on_a_mesh_that_misses_the_band_edges_eV": 1.76}}, {"height_ang": 3.23, "segregation_energy_eV": {"r2SCAN": 0.252}, "r2SCAN": {"neighbours_ang": "1 O at 0.977, 2 Zn at 2.154, 1 Zn at 2.237, 2 O at 2.244", "bader_charge_e": 0.56, "gap_on_a_mesh_that_misses_the_band_edges_eV": 1.67}}, {"height_ang": 3.61, "segregation_energy_eV": {"r2SCAN": 0.241}, "r2SCAN": {"neighbours_ang": "1 O at 0.963, 1 Zn at 2.042, 1 Zn at 2.365", "bader_charge_e": 0.52, "gap_on_a_mesh_that_misses_the_band_edges_eV": 1.67}}, {"height_ang": -4.24, "segregation_energy_eV": {"r2SCAN": 0.154}, "r2SCAN": {"neighbours_ang": "1 O at 0.964, 1 Zn at 2.044, 1 Zn at 2.355", "bader_charge_e": 0.52, "gap_on_a_mesh_that_misses_the_band_edges_eV": 1.71}}, {"height_ang": -4.6, "segregation_energy_eV": {"r2SCAN": 0.164}, "r2SCAN": {"neighbours_ang": "1 O at 0.977, 2 Zn at 2.155, 1 Zn at 2.237, 2 O at 2.249", "bader_charge_e": 0.56, "gap_on_a_mesh_that_misses_the_band_edges_eV": 1.72}}, {"height_ang": 4.76, "segregation_energy_eV": {"r2SCAN": 0.325}, "r2SCAN": {"neighbours_ang": "1 O at 0.976, 2 Zn at 2.162, 2 Zn at 2.165, 1 O at 2.319, 2 O at 2.326", "bader_charge_e": 0.55, "gap_on_a_mesh_that_misses_the_band_edges_eV": 1.7}}, {"height_ang": -9.45, "segregation_energy_eV": {"r2SCAN": 0.153}, "r2SCAN": {"neighbours_ang": "1 O at 0.963, 1 Zn at 2.044, 1 Zn at 2.356", "bader_charge_e": 0.52, "gap_on_a_mesh_that_misses_the_band_edges_eV": 1.75}}, {"height_ang": -9.82, "segregation_energy_eV": {"r2SCAN": 0.164}, "r2SCAN": {"neighbours_ang": "1 O at 0.977, 2 Zn at 2.155, 1 Zn at 2.237, 2 O at 2.250", "bader_charge_e": 0.56, "gap_on_a_mesh_that_misses_the_band_edges_eV": 1.75}}, {"height_ang": 9.98, "segregation_energy_eV": {"r2SCAN": 0.318}, "r2SCAN": {"neighbours_ang": "1 O at 0.976, 4 Zn at 2.161, 3 O at 2.321", "bader_charge_e": 0.55, "gap_on_a_mesh_that_misses_the_band_edges_eV": 1.73}}, {"height_ang": -10.19, "role": "the reference", "stands_at_eV": 0.0, "r2SCAN": {"neighbours_ang": "1 O at 0.964, 1 Zn at 2.079", "bader_charge_e": 0.52, "gap_on_a_mesh_that_misses_the_band_edges_eV": 1.78}}, {"height_ang": 10.67, "segregation_energy_eV": {"r2SCAN": 0.083}, "r2SCAN": {"neighbours_ang": "1 O at 0.964, 1 Zn at 2.078", "bader_charge_e": 0.52, "gap_on_a_mesh_that_misses_the_band_edges_eV": 1.75}}], "clean_fault_r2SCAN": {"energy_mJ_per_m2": 34.0, "expansion_along_the_normal_ang": 0.012, "volume_for_each_site_ang3": 11.82}, "perfect_crystal_r2SCAN": {"space_group": "P6_3mc (186)", "unstrained_cell_to_which_the_indices_refer": {"a_ang": 3.236, "b_ang": 3.236, "c_ang": 5.212, "alpha": 90.0, "beta": 90.0, "gamma": 120.0}, "bulk_modulus_at_fixed_shape_and_sites_GPa": 150, "unstrained_gap_eV": 1.26}, "structures_r2SCAN": {"about": "The atoms are those nearest the guest, in Å from it, with z along the fault's normal.", "cell_ang": [[9.707, -5.604, 0.0], [0.0, 11.208, 0.0], [-1.618, 0.934, 23.465]], "at_a_height_of_-2.36_ang": ["H 0.000 0.000 0.000", "O -0.002 0.001 0.965", "Zn -0.003 0.001 -2.085", "Zn 1.727 0.999 1.453", "Zn -0.002 -1.995 1.452", "Zn -1.731 0.999 1.451", "O 1.646 0.953 -1.931", "O -0.003 -1.903 -1.932", "O -1.652 0.953 -1.932", "O 3.233 0.001 0.727", "O 1.615 -2.802 0.727", "O 1.616 2.803 0.727", "O -1.620 -2.801 0.727", "O -1.621 2.803 0.726", "O -3.238 0.001 0.726", "Zn 3.240 -0.003 -1.249", "Zn 1.622 -2.806 -1.249", "Zn 1.615 2.811 -1.249", "Zn -1.628 -2.806 -1.249", "Zn -3.246 -0.003 -1.249", "Zn -1.621 2.812 -1.249"], "at_the_reference": ["H 0.000 0.000 0.000", "O -0.001 0.001 0.964", "Zn -0.002 0.002 -2.079", "Zn 1.725 -0.995 1.460", "Zn -1.728 -0.995 1.458", "Zn -0.002 1.995 1.458", "O 1.647 -0.950 -1.921", "O -1.651 -0.950 -1.922", "O -0.002 1.906 -1.922", "O 3.233 0.002 0.737", "O 1.615 -2.800 0.737", "O -1.618 -2.800 0.737", "O 1.617 2.803 0.737", "O -3.236 0.002 0.737", "O -1.620 2.803 0.737", "Zn 1.616 -2.809 -1.238", "Zn 3.241 0.006 -1.238", "Zn -1.619 -2.809 -1.238", "Zn 1.624 2.808 -1.238", "Zn -3.244 0.006 -1.239", "Zn -1.627 2.808 -1.239"]}, "run_times": ["r²SCAN relaxation of the perfect crystal, in the DFT code (4 atoms): 13 s on 8 vCPUs (AMD EPYC).", "r²SCAN relaxation of a fault, with single points of it and of the perfect crystal, in the DFT code, 2 runs (18 to 38 atoms): 54 to 110 s each on 16 vCPUs (AMD EPYC).", "a search of a guest's sites and forms on the learned potential PET-MAD (216 atoms): 294 s on 16 vCPUs (AMD EPYC).", "r²SCAN runs of the wide cell without a guest, in the DFT code, 2 runs (216 atoms): 111 to 176 s each on 16 vCPUs (AMD EPYC, Intel Xeon).", "r²SCAN relaxation and single point of a guest at one site, in the DFT code, 26 runs (217 atoms): 346 to 1,334 s each on 16 vCPUs (AMD EPYC, Intel Xeon).", "HSE06 single points on r²SCAN's structures, in the DFT code (217 atoms): 1,182 s on 32 vCPUs (AMD EPYC).", "PBEsol search for the perfect crystal's volume, in the DFT code (4 atoms): 4 s on 8 vCPUs (AMD EPYC).", "PBEsol single points on r²SCAN's structures, in the DFT code, 2 runs (217 atoms): 166 to 274 s each on 16 vCPUs (AMD EPYC, Intel Xeon)."]}